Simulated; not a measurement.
{"formula": "Mg3Cu2Al7", "space_group": "R-3m", "property": "orbital make-up of the electronic states", "method": {"name": "r²SCAN, with Löwdin's projections of the states", "program": "our DFT code", "known_error": "In our tests on 61 crystals, our DFT code and VASP agreed within 0.05 eV on a centre and 1 point on a share nine times in ten, but another choice of orbitals often changes a share by 10 to 60% of itself, and typically moves a centre by 0.1 eV, or by 0.3 for an early metal's d and 0.7 for a metal's p."}, "notes": ["Our DFT code projects the states on free atoms' orbitals, made orthogonal by Löwdin's method, and our own script averages over energy, so counts and shares are approximate.", "A shell's centre is the mean energy of the middle 80% of its filled states, over all its element's atoms, and its marks are the means around their 10% and 90% points. Its count includes its share of the bonds, so a formally empty shell has one too.", "Energies are from the Fermi level, and states are counted down to −12 eV, or −17 for Al 3p. A shell may have gaps between its marks, so its centre is a mean and needn't be a level. Weight in a distant band can pull a mark far out, and the centre too.", "Densities of states are of both spins, and are converged to about 5%, except beside narrow peaks and in dips. Those at the Fermi level are averaged over about 0.1 eV, so beside a steep edge they take in its tail."], "caution": "Some of these results are doubtful; see the notes after them.", "values": {"filled_shells": {"Cu 3d": {"electrons_per_atom": 9.7, "centre_eV": -4.1, "lower_mark_eV": -4.9, "upper_mark_eV": -3.1}, "Al 3p": {"electrons_per_atom": 2.6, "centre_eV": -3.87, "lower_mark_eV": -7.9, "upper_mark_eV": -0.8}}, "states_at_the_fermi_level_per_eV_per_atom": 0.28, "mean_states_per_eV_per_atom_in_ranges_from_the_fermi_level": {"−1.5 to 0 eV": 0.34, "−0.3 to 0 eV": 0.31, "0 to 0.3 eV": 0.29, "0 to 1.5 eV": 0.35}, "shares_at_the_fermi_level_percent": {"Al 3p": 52, "Cu 3d": 4, "the rest": 45}, "states_at_the_fermi_level_per_eV_per_atom_of_its_element": {"Cu 3d": 0.061, "Al 3p": 0.25}}, "structure": {"cell": {"a": 5.385, "c": 24.589}, "sites": [["Mg", "3a", 0, 0, 0], ["Mg", "6c", 0, 0, 0.1431], ["Cu", "6c", 0, 0, 0.334], ["Al", "3b", 0, 0, 0.5], ["Al", "18h", 0.1647, 0.8353, 0.2541]], "relaxed_in": "r²SCAN", "starting_structure": "a guess, made by putting other elements into another crystal's structure, and relaxing or resizing it with learned potentials"}, "ground_state": {"method": "r²SCAN", "program": "our DFT code", "energy_above_hull_meV_per_atom": 81, "magnetic_order": "none"}, "notes_on_the_results": {"notes": ["Within 1.5 eV of the Fermi level the density of states, per eV and atom and averaged over about 0.1 eV, is highest (0.41) at +0.90 eV. Within 1.5 eV of the Fermi level it is lowest (0.28) at the Fermi level.", "The rest of the states lies in shells that aren't named, such as most elements' outer s, or in no orbital, as between the atoms. At the Fermi level it is so large that the named shells are a poor description. Most metals' empty p shells aren't projected on, so their neighbours' counts and shares take in part of that weight."]}, "run_times": {"this_property": ["Our DFT code, r²SCAN single point with density of states (12 atoms, 8×8×8 k-mesh, 14×14×14 k-mesh for the density of states): 44 s on 16 vCPUs (Intel Xeon)."]}}